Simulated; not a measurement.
{"material": "C2/m In₂Ge₂O₇(010) on Fm-3m ScN(100)", "family": "junctions of semiconductors and insulators", "design": {"substrate": "ScN", "film": "In2Ge2O7", "fit": 1}, "method": "One abrupt interface between two stoichiometric slabs in vacuum, at 0 K, with the film strained to the substrate. Indices are on the axes of each space group's standard setting. Each crystal was relaxed beforehand in r²SCAN+rVV10 in VASP. The learned potential PET-MAD ranked its faces and endings, and with D3 chose the arrangement, and but for magnetic metals and some other magnets set the film's thinning and inner displacements and each slab's far face, which DFT holds as they are. r²SCAN+rVV10 in our DFT code (PAW, 480 eV, dipole correction) relaxed up to 6 Å on each side of the interface, and the same atoms of each slab alone, for up to three pairs of endings. The values are those of the pair with the highest work of separation less the cost of its two cuts, which is the potential's less what the bare slabs gain in DFT. Band edges are those of the unstrained bulk crystals in HSE06, plus any spin–orbit shift from r²SCAN in VASP, lined up by the atoms' potentials in each slab's middle, and followed to the interface along any field there.", "check_against_measurements": {"summary": "The valence offsets were compared with published measurements on 103 pairs, whatever face was measured, and the conduction offsets on 40, many of them derived from measured gaps. They were 0.91 and 0.93 eV off (root mean square). Half of the valence offsets were within 0.38 eV, but 19 missed by over 1 eV, and the worst by 3.9 eV. Sorted afterwards, those with a face that is said to be made neutral by a partly filled plane, or with a warning of a field, did no better than predicting no change, and those with a gap of over 6 eV were about 1.2 eV off. The work and the dipole are unchecked. About a fifth of the library was added after this comparison: most of its magnets, ordered alloys and semimetals, every crystal of over 24 atoms, and those with Pr, Nd or a noble gas.", "properties": {"valence offset": {"bar": "missed, with a mean error in a change of 0.92 eV, against a bar of 0.35 and 1.76 for predicting no change", "least_change_taken_as_resolved": "0.95 eV"}, "conduction offset": {"bar": "missed, with a mean error in a change of 0.70 eV, against a bar of 0.35 and 1.42 for predicting no change", "least_change_taken_as_resolved": "0.95 eV"}}}, "known_limit": "Our DFT code often warns that a k-mesh, which is shifted off Γ, lacks the crystal's symmetry. For 107 bulk crystals with that warning, the HSE06 gaps were within 0.1 eV of VASP's. Its effect on the slabs is untested.", "warnings": ["Nothing tests how far the two crystals would react in time, or whether this interface could be grown. Other faces, endings or oxygen contents can give very different values."], "caution": "Some of these results are doubtful; see the notes after them.", "substrate": {"formula": "ScN", "space_group": "Fm-3m", "lattice_lengths_A": [4.503, 4.503, 4.503], "face": "(100)", "cells_in_the_ending": 1, "outer_planes_before_relaxing": "ScN, ScN at 2.3 Å", "on_the_relaxed_bare_face": "each element's outermost atom lies at a depth of 0.0 Å for N and 0.0 Å for Sc", "hse06_gap_eV": 0.92, "r2scan_rvv10_gap_without_spin_orbit_coupling_eV": 0.32, "spin_orbit_coupling_included": false, "bare_ionisation_energy_eV": 4.22, "bare_electron_affinity_eV": 3.3}, "film": {"formula": "In2Ge2O7", "space_group": "C2/m", "lattice_lengths_A": [6.693, 8.808, 4.938], "face": "(010)", "cells_in_the_ending": 1, "outer_planes_before_relaxing": "InO₂, Ge₂O₃ at 1.7 Å", "on_the_relaxed_bare_face": "each element's outermost atom lies at a depth of 0.0 Å for O, 0.2 Å for In and 1.5 Å for Ge", "note": "The lattice lengths are the unstrained crystal's, and the bare levels the strained film's.", "hse06_gap_eV": 3.88, "r2scan_rvv10_gap_without_spin_orbit_coupling_eV": 2.72, "spin_orbit_coupling_included": true, "bare_ionisation_energy_eV": 8.19, "bare_electron_affinity_eV": 4.31}, "fit": "2 cells of In₂Ge₂O₇(010) on 6 of ScN(100), with [101] along [01-3], in 60.8 Å² and 230 atoms; the film is strained by −1.3% and −4.6% in the plane and +4.1% along its normal", "values": {"valence_offset_eV": -3.34, "conduction_offset_eV": -0.38, "work_of_separation_J_per_m2": 1.68, "shortest_distance_across_A": 2.16, "interface_dipole_eV": 0.63, "alignment": "staggered (type II), with the lower conduction edge in In₂Ge₂O₇ and the higher valence edge in ScN"}, "standard_errors": {"valence_offset_eV": 0.2, "conduction_offset_eV": 0.2, "interface_dipole_eV": 0.2}, "definitions": {"valence_offset_eV": "The film's valence edge less the substrate's.", "conduction_offset_eV": "The film's conduction edge less the substrate's.", "work_of_separation_J_per_m2": "The energy to part the interface into two relaxed slabs, with the film still strained.", "shortest_distance_across_A": "The shortest distance between an atom of the substrate and one of the film.", "interface_dipole_eV": "How far joining raises the film's levels against the substrate's, from where a common vacuum level puts them.", "standard_errors": "Rough allowances for tied endings, a field in a slab, charge in r²SCAN's bands or a semimetal's gap on the k-mesh. They aren't statistical, and leave out the method's own error."}, "search": ["the learned potential PET-MAD, with D3's dispersion, relaxed 32 placings, and has a work of separation of 1.95 J/m² for this one", "ScN ends, before relaxing and in one cell of its face, in ScN, ScN at 2.3 Å", "In₂Ge₂O₇ ends, before relaxing and in one cell of its face, in InO₂, Ge₂O₃ at 1.7 Å"], "other_endings": [], "bonding": "shortest distance across 2.16 Å (In–N, the film's atom first); contacts within 1.17 times their covalent radii and 0.7 Å of both atoms' shortest: In–N 3.3 per nm² at 2.16 Å, O–Sc 6.6 per nm² at 2.17–2.23 Å", "structure": {"cell_A": [[3.184, 6.369, 0.0], [-6.369, 6.369, 0.0], [0.0, 0.0, 57.6]], "symbols": "Sc N Sc N Sc N Sc N Sc N Sc N Sc N Sc N Sc N Sc N Sc N Sc N Sc N Sc N Sc N Sc N Sc N Sc N Sc N Sc N Sc N Sc N Sc N Sc N Sc N Sc N Sc N Sc N Sc N Sc N Sc N Sc N Sc N Sc N Sc N Sc N Sc N Sc N Sc N Sc N Sc N Sc N Sc N Sc N Sc N Sc N Sc N Sc N Sc N Sc N Sc N Sc N Sc N Sc N Sc N Sc N Sc N Sc N Sc N Sc N In O O Ge Ge O O O O O In In O O Ge Ge O O O O O In In O O Ge Ge O O O O O In In O O Ge Ge O O O O O In In O O Ge Ge O O O O O In In O O Ge Ge O O O O O In In O O Ge Ge O O O O O In In O O Ge Ge O O O O O In In O O Ge Ge O O O O O In In O O Ge Ge O O O O O In", "substrate_atoms": 120, "positions_from_the_learned_potential_A": [[-1.59, 4.78, 6.91], [0.0, 9.55, 6.88], [-3.18, 3.18, 9.08], [-1.59, 4.78, 9.06], [-1.59, 4.78, 11.3], [-3.18, 3.18, 11.3], [-3.18, 3.18, 13.55], [-1.59, 4.78, 13.55], [-1.59, 4.78, 15.8], [-3.18, 3.18, 15.8], [-3.18, 3.18, 18.05], [-1.59, 4.78, 18.05], [-1.59, 4.78, 20.3], [-3.18, 3.18, 20.3], [-3.18, 3.18, 22.52], [-1.59, 4.78, 22.53], [-1.58, 4.8, 24.78], [-3.17, 3.19, 24.74], [-0.04, 9.52, 26.83], [-1.67, 4.81, 27.07], [-1.59, 7.96, 6.91], [-3.18, 6.37, 6.88], [-3.18, 6.37, 9.08], [-1.59, 7.96, 9.06], [-1.59, 7.96, 11.3], [-3.18, 6.37, 11.3], [-3.18, 6.37, 13.55], [-1.59, 7.96, 13.55], [-1.59, 7.96, 15.8], [-3.18, 6.37, 15.8], [-3.18, 6.37, 18.05], [-1.59, 7.96, 18.05], [-1.59, 7.96, 20.3], [-3.18, 6.37, 20.3], [-3.19, 6.37, 22.53], [-1.58, 7.96, 22.51], [-1.61, 7.92, 24.74], [-3.18, 6.38, 24.73], [-3.3, 6.43, 27.04], [-1.54, 7.96, 26.87], [-1.59, 11.14, 6.91], [-3.18, 9.55, 6.88], [-3.18, 9.55, 9.08], [-1.59, 11.14, 9.06], [-4.78, 4.78, 11.3], [-3.18, 9.55, 11.3], [-3.18, 9.55, 13.55], [-4.78, 4.78, 13.55], [-4.78, 4.78, 15.8], [-3.18, 9.55, 15.8], [-3.18, 9.55, 18.05], [-4.78, 4.78, 18.05], [-4.78, 4.78, 20.3], [-3.18, 9.55, 20.3], [-3.18, 9.56, 22.53], [-4.78, 4.78, 22.5], [-1.59, 11.14, 24.73], [-3.19, 9.55, 24.73], [-3.07, 9.49, 27.05], [-1.59, 11.15, 26.86], [-4.78, 7.96, 6.91], [-3.18, 12.74, 6.88], [-6.37, 6.37, 9.08], [-4.78, 7.96, 9.06], [-4.78, 7.96, 11.3], [0.0, 0.0, 11.3], [-6.37, 6.37, 13.55], [-4.78, 7.96, 13.55], [-4.78, 7.96, 15.8], [-6.37, 6.37, 15.8], [-6.37, 6.37, 18.05], [-4.78, 7.96, 18.05], [-4.78, 7.96, 20.3], [-6.37, 6.37, 20.3], [3.18, 6.37, 22.52], [-4.78, 7.96, 22.51], [-4.75, 8.0, 24.74], [3.17, 6.36, 24.74], [-6.33, 6.4, 26.83], [-4.83, 7.97, 26.87], [1.59, 4.78, 6.91], [0.0, 3.18, 6.88], [0.0, 3.18, 9.08], [1.59, 4.78, 9.06], [1.59, 4.78, 11.3], [0.0, 3.18, 11.3], [0.0, 3.18, 13.55], [1.59, 4.78, 13.55], [1.59, 4.78, 15.8], [0.0, 3.18, 15.8], [0.0, 3.18, 18.05], [1.59, 4.78, 18.05], [1.59, 4.78, 20.3], [0.0, 3.18, 20.3], [-0.0, 3.19, 22.53], [1.59, 4.78, 22.53], [1.58, 4.75, 24.78], [-0.0, 3.22, 24.78], [-0.03, 3.08, 27.08], [1.67, 4.75, 27.07], [1.59, 7.96, 6.91], [0.0, 6.37, 6.88], [0.0, 6.37, 9.08], [1.59, 7.96, 9.06], [-1.59, 1.59, 11.3], [0.0, 6.37, 11.3], [0.0, 6.37, 13.55], [-1.59, 1.59, 13.55], [-1.59, 1.59, 15.8], [0.0, 6.37, 15.8], [0.0, 6.37, 18.05], [-1.59, 1.59, 18.05], [-1.59, 1.59, 20.3], [0.0, 6.37, 20.3], [0.0, 6.36, 22.53], [-1.59, 1.59, 22.51], [-1.59, 1.59, 24.73], [0.0, 6.34, 24.78], [0.03, 6.48, 27.08], [1.59, 7.96, 26.84], [-2.39, 4.78, 50.53], [-2.59, 9.71, 50.72], [-3.79, 6.21, 50.72], [-4.66, 6.55, 49.22], [-1.72, 9.37, 49.22], [-0.8, 7.96, 49.67], [-2.81, 11.82, 48.92], [-3.57, 4.1, 48.92], [-3.76, 6.56, 47.71], [-2.61, 9.36, 47.71], [-2.39, 4.78, 47.3], [1.59, 7.96, 46.25], [2.97, 6.28, 45.97], [-2.98, 3.27, 45.98], [-0.72, 9.66, 44.5], [-5.65, 6.26, 44.5], [-4.77, 4.78, 44.5], [-2.03, 8.5, 44.5], [-4.35, 7.42, 44.5], [-3.01, 3.26, 43.0], [3.0, 6.29, 43.0], [1.59, 7.96, 42.75], [-2.39, 4.78, 41.66], [-2.57, 9.47, 41.42], [-3.8, 6.45, 41.42], [-4.7, 6.47, 39.91], [-1.67, 9.45, 39.92], [-0.79, 7.96, 39.91], [-2.82, 11.69, 39.92], [-3.55, 4.24, 39.92], [-3.8, 6.45, 38.41], [-2.57, 9.47, 38.41], [-2.39, 4.78, 38.17], [1.59, 7.96, 37.08], [3.0, 6.29, 36.83], [-3.01, 3.26, 36.83], [-0.72, 9.66, 35.33], [-5.65, 6.26, 35.33], [-4.77, 4.78, 35.33], [-2.03, 8.5, 35.33], [-4.35, 7.42, 35.33], [-3.0, 3.25, 33.82], [3.0, 6.3, 33.83], [1.59, 7.96, 33.62], [-2.46, 4.77, 32.54], [-2.53, 9.46, 32.21], [-3.84, 6.47, 32.2], [-4.52, 6.32, 30.59], [-1.85, 9.61, 30.59], [-5.62, 7.68, 30.36], [-2.76, 11.58, 30.67], [-3.61, 4.35, 30.67], [-3.48, 6.44, 29.16], [-2.88, 9.49, 29.17], [-2.05, 4.81, 29.22], [2.38, 4.78, 50.53], [-1.0, 3.34, 50.72], [0.99, 6.21, 50.72], [0.12, 6.55, 49.22], [-0.13, 3.0, 49.22], [0.79, 1.59, 49.67], [-1.21, 5.46, 48.92], [1.21, 4.1, 48.92], [1.02, 6.56, 47.71], [-1.02, 2.99, 47.71], [2.38, 4.78, 47.3], [-3.19, 7.96, 46.25], [-1.81, 6.28, 45.97], [-4.57, 9.64, 45.98], [0.87, 3.29, 44.5], [-0.87, 6.26, 44.5], [0.0, 4.78, 44.5], [-0.44, 2.14, 44.5], [0.43, 7.42, 44.5], [-4.6, 9.63, 43.0], [-1.77, 6.29, 43.0], [-3.19, 7.96, 42.75], [2.39, 4.78, 41.66], [-0.98, 3.1, 41.42], [0.97, 6.45, 41.42], [0.07, 6.47, 39.91], [-0.07, 3.08, 39.92], [-5.57, 7.96, 39.91], [-1.23, 5.32, 39.92], [1.22, 4.24, 39.92], [0.97, 6.45, 38.41], [-0.98, 3.11, 38.41], [2.39, 4.78, 38.17], [-3.19, 7.96, 37.08], [-1.77, 6.29, 36.83], [-4.6, 9.63, 36.83], [0.87, 3.29, 35.33], [-0.87, 6.26, 35.33], [0.0, 4.78, 35.33], [-0.44, 2.14, 35.33], [0.43, 7.42, 35.33], [-4.6, 9.62, 33.82], [-1.78, 6.3, 33.83], [-3.19, 7.96, 33.59], [-3.92, 11.16, 32.54], [-1.1, 2.96, 32.08], [1.09, 6.59, 32.09], [-0.03, 6.74, 30.77], [0.03, 2.82, 30.77], [-0.75, 8.24, 30.38], [-1.27, 5.54, 31.0], [1.27, 4.01, 31.0], [0.58, 6.27, 29.19], [-0.59, 3.29, 29.19], [2.04, 4.74, 29.22]], "relaxed_positions_A": [[-1.59, 4.78, 6.91], [0.0, 9.55, 6.88], [-3.18, 3.18, 9.08], [-1.59, 4.78, 9.06], [-1.59, 4.78, 11.3], [-3.18, 3.18, 11.3], [-3.18, 3.18, 13.55], [-1.59, 4.78, 13.55], [-1.59, 4.78, 15.8], [-3.18, 3.18, 15.8], [-3.18, 3.18, 18.05], [-1.59, 4.78, 18.05], [-1.59, 4.78, 20.3], [-3.18, 3.18, 20.3], [-3.18, 3.18, 22.54], [-1.59, 4.78, 22.56], [-1.58, 4.8, 24.81], [-3.17, 3.2, 24.78], [-0.04, 9.52, 26.88], [-1.67, 4.81, 27.14], [-1.59, 7.96, 6.91], [-3.18, 6.37, 6.88], [-3.18, 6.37, 9.08], [-1.59, 7.96, 9.06], [-1.59, 7.96, 11.3], [-3.18, 6.37, 11.3], [-3.18, 6.37, 13.55], [-1.59, 7.96, 13.55], [-1.59, 7.96, 15.8], [-3.18, 6.37, 15.8], [-3.18, 6.37, 18.05], [-1.59, 7.96, 18.05], [-1.59, 7.96, 20.3], [-3.18, 6.37, 20.3], [-3.19, 6.37, 22.55], [-1.58, 7.96, 22.53], [-1.61, 7.93, 24.78], [-3.18, 6.38, 24.77], [-3.29, 6.43, 27.08], [-1.54, 7.96, 26.93], [-1.59, 11.14, 6.91], [-3.18, 9.55, 6.88], [-3.18, 9.55, 9.08], [-1.59, 11.14, 9.06], [-4.78, 4.78, 11.3], [-3.18, 9.55, 11.3], [-3.18, 9.55, 13.55], [-4.78, 4.78, 13.55], [-4.78, 4.78, 15.8], [-3.18, 9.55, 15.8], [-3.18, 9.55, 18.05], [-4.78, 4.78, 18.05], [-4.78, 4.78, 20.3], [-3.18, 9.55, 20.3], [-3.18, 9.56, 22.55], [-4.78, 4.78, 22.53], [-1.59, 11.15, 24.77], [-3.19, 9.54, 24.77], [-3.07, 9.49, 27.08], [-1.59, 11.15, 26.91], [-4.78, 7.96, 6.91], [-3.18, 12.74, 6.88], [-6.37, 6.37, 9.08], [-4.78, 7.96, 9.06], [-4.78, 7.96, 11.3], [0.0, 0.0, 11.3], [-6.37, 6.37, 13.55], [-4.78, 7.96, 13.55], [-4.78, 7.96, 15.8], [-6.37, 6.37, 15.8], [-6.37, 6.37, 18.05], [-4.78, 7.96, 18.05], [-4.78, 7.96, 20.3], [-6.37, 6.37, 20.3], [3.18, 6.37, 22.54], [-4.79, 7.96, 22.53], [-4.76, 7.99, 24.78], [3.17, 6.36, 24.78], [-6.33, 6.4, 26.88], [-4.83, 7.96, 26.93], [1.59, 4.78, 6.91], [0.0, 3.18, 6.88], [0.0, 3.18, 9.08], [1.59, 4.78, 9.06], [1.59, 4.78, 11.3], [0.0, 3.18, 11.3], [0.0, 3.18, 13.55], [1.59, 4.78, 13.55], [1.59, 4.78, 15.8], [0.0, 3.18, 15.8], [0.0, 3.18, 18.05], [1.59, 4.78, 18.05], [1.59, 4.78, 20.3], [0.0, 3.18, 20.3], [-0.0, 3.19, 22.55], [1.59, 4.77, 22.56], [1.58, 4.75, 24.81], [-0.0, 3.22, 24.82], [-0.03, 3.07, 27.13], [1.67, 4.74, 27.14], [1.59, 7.96, 6.91], [0.0, 6.37, 6.88], [0.0, 6.37, 9.08], [1.59, 7.96, 9.06], [-1.59, 1.59, 11.3], [0.0, 6.37, 11.3], [0.0, 6.37, 13.55], [-1.59, 1.59, 13.55], [-1.59, 1.59, 15.8], [0.0, 6.37, 15.8], [0.0, 6.37, 18.05], [-1.59, 1.59, 18.05], [-1.59, 1.59, 20.3], [0.0, 6.37, 20.3], [0.0, 6.37, 22.55], [-1.59, 1.59, 22.53], [-1.59, 1.59, 24.77], [0.0, 6.33, 24.82], [0.03, 6.48, 27.12], [1.59, 7.96, 26.89], [-2.39, 4.78, 50.6], [-2.59, 9.71, 50.79], [-3.79, 6.21, 50.79], [-4.65, 6.55, 49.3], [-1.72, 9.37, 49.3], [-0.8, 7.96, 49.74], [-2.81, 11.82, 49.0], [-3.57, 4.1, 49.0], [-3.76, 6.56, 47.79], [-2.61, 9.36, 47.78], [-2.39, 4.78, 47.38], [1.59, 7.96, 46.33], [2.97, 6.28, 46.05], [-2.98, 3.27, 46.05], [-0.72, 9.66, 44.57], [-5.65, 6.26, 44.57], [-4.77, 4.78, 44.57], [-2.03, 8.5, 44.57], [-4.35, 7.42, 44.57], [-3.0, 3.26, 43.07], [3.0, 6.29, 43.07], [1.59, 7.96, 42.83], [-2.39, 4.78, 41.73], [-2.57, 9.47, 41.49], [-3.8, 6.45, 41.49], [-4.7, 6.47, 39.99], [-1.67, 9.45, 39.99], [-0.79, 7.96, 39.99], [-2.82, 11.69, 39.99], [-3.55, 4.24, 39.99], [-3.8, 6.45, 38.49], [-2.57, 9.47, 38.49], [-2.39, 4.78, 38.24], [1.59, 7.96, 37.15], [3.0, 6.29, 36.91], [-3.01, 3.26, 36.91], [-0.72, 9.66, 35.4], [-5.65, 6.26, 35.41], [-4.77, 4.78, 35.4], [-2.03, 8.5, 35.4], [-4.35, 7.42, 35.41], [-2.98, 3.26, 33.92], [2.98, 6.29, 33.93], [1.59, 7.96, 33.67], [-2.46, 4.76, 32.59], [-2.52, 9.47, 32.29], [-3.85, 6.45, 32.29], [-4.52, 6.32, 30.66], [-1.84, 9.6, 30.66], [-5.63, 7.69, 30.57], [-2.77, 11.57, 30.73], [-3.6, 4.35, 30.73], [-3.49, 6.46, 29.24], [-2.88, 9.46, 29.24], [-2.04, 4.83, 29.26], [2.39, 4.78, 50.6], [-1.0, 3.34, 50.79], [0.99, 6.21, 50.79], [0.12, 6.55, 49.3], [-0.13, 3.0, 49.3], [0.79, 1.59, 49.74], [-1.21, 5.46, 49.0], [1.21, 4.1, 49.0], [1.02, 6.56, 47.79], [-1.02, 2.99, 47.78], [2.39, 4.78, 47.38], [-3.19, 7.96, 46.33], [-1.81, 6.28, 46.05], [-4.57, 9.64, 46.05], [0.87, 3.29, 44.57], [-0.87, 6.26, 44.57], [0.01, 4.78, 44.57], [-0.44, 2.14, 44.57], [0.43, 7.42, 44.57], [-4.6, 9.63, 43.07], [-1.77, 6.29, 43.07], [-3.19, 7.96, 42.83], [2.39, 4.78, 41.73], [-0.98, 3.11, 41.49], [0.97, 6.45, 41.49], [0.07, 6.47, 39.99], [-0.07, 3.08, 39.99], [-5.57, 7.96, 39.99], [-1.23, 5.32, 39.99], [1.22, 4.24, 39.99], [0.98, 6.45, 38.49], [-0.98, 3.11, 38.49], [2.39, 4.78, 38.24], [-3.19, 7.96, 37.15], [-1.77, 6.29, 36.91], [-4.6, 9.63, 36.91], [0.87, 3.29, 35.4], [-0.87, 6.26, 35.41], [0.01, 4.78, 35.4], [-0.44, 2.14, 35.4], [0.43, 7.42, 35.41], [-4.58, 9.64, 33.92], [-1.79, 6.28, 33.92], [-3.19, 7.96, 33.63], [-3.91, 11.16, 32.59], [-1.07, 2.99, 32.19], [1.07, 6.56, 32.19], [-0.02, 6.71, 30.85], [0.02, 2.84, 30.85], [-0.73, 8.24, 30.57], [-1.27, 5.52, 31.07], [1.27, 4.03, 31.07], [0.6, 6.28, 29.27], [-0.6, 3.27, 29.27], [2.04, 4.72, 29.26]], "largest_force_eV_per_A": 0.051}, "notes_on_the_results": {"warnings": ["In r²SCAN's narrower gaps the two crystals' bands overlap, so charge that passes between them may make the offsets too small."]}, "run_times": ["structure search with the learned potential PET-MAD and D3 (230 atoms): 785 s on 16 vCPUs (AMD EPYC).", "r²SCAN+rVV10 potentials and edges of a bulk crystal in our DFT code, 2 runs (2 to 11 atoms): 3 to 6 s each on 16 vCPUs (AMD EPYC).", "HSE06 band edges of a bulk crystal in our DFT code, 2 runs (2 to 11 atoms): 4 to 14 s each on 16 vCPUs (AMD EPYC, Intel Xeon).", "r²SCAN+rVV10 relaxation of a slab in our DFT code, 3 runs (110 to 230 atoms): 240 to 1,604 s each on 16 vCPUs (Intel Xeon).", "r²SCAN+rVV10 single point of a slab in our DFT code (230 atoms): 221 s on 60 vCPUs (AMD EPYC).", "r²SCAN+rVV10 single point of a slab in our DFT code, 2 runs (110 to 120 atoms): 117 to 276 s each on 16 vCPUs (Intel Xeon)."]}